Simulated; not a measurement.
{"property": "ideal tensile strength", "host": "SrTiO3", "host_structure": "cubic perovskite", "load": "tension along [1 1 1]", "series": ["Ideal strengths of cubic perovskite SrTiO3", "The ideal strength of cubic perovskite crystals in tension along [1 1 1]"], "definition": "The crystal is stretched along [1 1 1], which is z, with its atoms and the other five stresses relaxed. The x axis is along [1 -1 0]. The ideal strength is the first peak of the true stress against the engineering strain, along a path that keeps the cell's periodicity and the symmetry that the load leaves. It is an upper bound for a crystal with no defects, and real ones usually fail far below it.", "method": "r²SCAN, PBEsol and RPBE each relaxed the crystal and followed its own path, in VASP 6.6.1 (a patched build), in a cell of 5 atoms with 256 k-points and Gaussian smearing of 0.07 eV. All values are from plane waves to 600 eV and the PAW datasets Sr_sv_GW, Ti_sv_GW and O_GW_new. Stresses were corrected for the basis's Pulay stress. An optimiser of ours relaxed whatever the load's symmetry leaves free, until what was left should change the stress by about 1% or 0.02 GPa, though a point, even the peak, can be some 6% high where the crystal is about to give way. The highest point was then nudged, within that symmetry, and relaxed again more tightly. A fall of under 2% or 0.03 GPa isn't counted as a peak. The peak is the highest calculated point, so its strain can be off by half a step, and its stress can be about 2% low. HSE06 is a single point at r²SCAN's peak, on 54 k-points. Its stress is the slope of its energy along that path, with r²SCAN's change to the finer mesh added, so it only estimates its own peak. The runs had no spin. Gaps are those on the k-mesh. There is no spin–orbit coupling, zero-point motion or temperature.", "known_errors": "On the cases calculated so far, the main method missed its check against published measurements, most of them taken from abstracts or at second hand: the limit in tension should be at least the strength of the best whiskers, nanowires and sheets, and was 2.4 times that at the median of 31 axes. But it was over 10% below in 5, mostly fcc metals along [1 1 0], whose measurements are themselves doubtful. Over all, the order was right in 84% of the pairs whose measurements differ by over 30%. In a sample of cases, a finer k-mesh with less smearing moved most peaks by under 1%, but several metals' by up to 7%. Where a curve pauses, the mesh can also decide whether that pause counts as the first peak, and so change the value severalfold. Single points in a second code, our DFT code, on the same structures gave most peak stresses within 2%, and all over 1 GPa within 6%. Where PBEsol's peak was estimated in the same way as HSE06's, as a test, it missed that functional's own by 1% at the median, but by over 10% in a few cases.", "doubts": ["Some of these results are doubtful; see the notes after them."], "peak_stress_GPa": {"r2SCAN": 61.1, "PBEsol": 57.9, "RPBE": 50.5, "HSE06": 66.3}, "agreement": "The methods span 15.8 GPa, or 27% of their mean size.", "strain_at_the_peak_percent": {"r2SCAN": 45.0, "PBEsol": 45.0, "RPBE": 45.0}, "how_the_path_ends": {"r2SCAN, PBEsol and RPBE": "The stress passes through a smooth peak."}, "earlier_instability": "Whether a distortion that the path forbids sets in earlier wasn't tested.", "unstrained_crystal": {"space_group": "Pm-3m (221)", "conventional_cell_to_which_the_indices_refer": {"r2SCAN": {"a_ang": 3.906}, "PBEsol": {"a_ang": 3.892}, "RPBE": {"a_ang": 3.972}}, "structure_r2SCAN": {"cell_ang": [[2.762, 1.595, 2.255], [-2.762, 1.595, 2.255], [0.0, -3.19, 2.255]], "atoms_ang": ["Sr 0.000 0.000 0.000", "Ti 0.000 0.000 3.383", "O 0.000 1.595 2.255", "O -1.381 -0.797 2.255", "O 1.381 -0.797 2.255"]}}, "path_r2SCAN": {"columns": ["strain_percent", "stress_GPa", "energy_meV_per_atom", "volume_change_percent", "strain_along_x_percent", "strain_along_y_percent", "the_Sr–O_bond_that_stretches_most_ang", "gap_eV"], "rows": ["0.0 | 0.0 | 0.0 | 0.0 | 0.0 | 0.0 | 2.762 | 2.25", "1.0 | 2.97 | 1.1 | 0.5 | -0.2 | -0.2 | 2.779 | 2.22", "2.5 | 7.24 | 6.8 | 1.3 | -0.6 | -0.6 | 2.803 | 2.16", "5.0 | 13.9 | 26.2 | 2.7 | -1.1 | -1.1 | 2.845 | 2.05", "7.5 | 19.9 | 56.9 | 4.1 | -1.6 | -1.6 | 2.888 | 1.92", "10.0 | 25.5 | 97.8 | 5.6 | -2.0 | -2.0 | 2.932 | 1.78", "12.5 | 30.5 | 147.6 | 7.1 | -2.4 | -2.4 | 2.976 | 1.63", "15.0 | 35.1 | 205.5 | 8.6 | -2.8 | -2.8 | 3.021 | 1.47", "17.5 | 39.3 | 270.7 | 10.2 | -3.2 | -3.2 | 3.067 | 1.32", "20.0 | 43.0 | 342.4 | 11.8 | -3.5 | -3.5 | 3.114 | 1.16", "22.5 | 46.4 | 419.8 | 13.4 | -3.8 | -3.8 | 3.16 | 1.0", "25.0 | 49.4 | 502.2 | 15.2 | -4.0 | -4.0 | 3.208 | 0.84", "27.5 | 52.1 | 589.1 | 16.9 | -4.2 | -4.2 | 3.256 | 0.69", "30.0 | 54.4 | 679.8 | 18.7 | -4.4 | -4.4 | 3.304 | 0.54", "32.5 | 56.3 | 773.8 | 20.6 | -4.6 | -4.6 | 3.353 | 0.39", "35.0 | 58.0 | 870.4 | 22.5 | -4.7 | -4.7 | 3.403 | 0.24", "37.5 | 59.3 | 969.3 | 24.4 | -4.9 | -4.9 | 3.452 | 0.11", "40.0 | 60.2 | 1069.8 | 26.3 | -5.0 | -5.0 | 3.502 | 0.0", "42.5 | 60.8 | 1171.2 | 28.2 | -5.1 | -5.1 | 3.552 | 0.06", "45.0 | 61.1 | 1273.2 | 30.1 | -5.3 | -5.3 | 3.602 | 0.03", "47.5 | 61.0 | 1375.0 | 32.0 | -5.4 | -5.4 | 3.653 | 0.0", "50.0 | 60.6 | 1476.0 | 33.6 | -5.6 | -5.6 | 3.703 | 0.0", "52.5 | 60.1 | 1576.0 | 35.4 | -5.8 | -5.8 | 3.753 | 0.0", "55.0 | 59.2 | 1674.3 | 37.1 | -6.0 | -6.0 | 3.804 | 0.0"]}, "path_PBEsol_strain_percent_and_stress_GPa": "0.0 0.0; 1.0 2.81; 2.5 6.81; 5.0 13.1; 7.5 18.8; 10.0 24.0; 12.5 28.8; 15.0 33.2; 17.5 37.2; 20.0 40.9; 22.5 44.1; 25.0 47.0; 27.5 49.6; 30.0 51.9; 32.5 53.7; 35.0 55.3; 37.5 56.5; 40.0 57.3; 42.5 57.7; 45.0 57.9; 47.5 57.8; 50.0 57.2; 52.5 56.5", "path_RPBE_strain_percent_and_stress_GPa": "0.0 -0.01; 1.0 2.54; 2.5 6.18; 5.0 11.9; 7.5 17.0; 10.0 21.8; 12.5 26.0; 15.0 29.9; 17.5 33.4; 20.0 36.6; 22.5 39.4; 25.0 41.9; 27.5 44.0; 30.0 45.9; 32.5 47.4; 35.0 48.6; 37.5 49.5; 40.0 50.2; 42.5 50.5; 45.0 50.5; 47.5 50.3; 50.0 50.0; 52.5 49.4", "at_the_highest_stress_r2SCAN": {"space_group": "R-3m (166)", "stresses_xx_yy_zz_yz_xz_xy_GPa_tension_positive": [-0.02, -0.02, 61.1, 0.0, 0.0, 0.0], "bonds_in_the_cell_with_their_lengths_unstrained_and_here_ang": ["6 Sr–O: 2.76 to 3.60", "6 Ti–O: 1.95 to 2.23", "6 Sr–O: 2.76 to 2.62"], "structure": {"cell_ang": [[2.616, 1.51, 3.27], [-2.616, 1.51, 3.27], [0.0, -3.021, 3.27]], "atoms_ang": ["Sr 0.000 0.000 0.000", "Ti 0.000 0.000 4.905", "O 0.000 1.510 3.270", "O -1.308 -0.755 3.270", "O 1.308 -0.755 3.270"]}}, "gaps_there_on_HSE06's_mesh_eV": {"HSE06": 0.43, "r2SCAN": 0.02}, "notes_on_the_results": {"doubts": ["In r²SCAN this structure is unstable, or nearly so, even with no load: its lowest phonon is 2.88i THz at Γ, and its stiffness's least eigenvalue 123 GPa. So the values are those of a crystal that may distort only as far as its cell and symmetry allow.", "The peak is far out, so a distortion that the path forbids may well set in much earlier.", "At the highest stress, r²SCAN has a state with moments of up to 0.32 μB that is 1.0 meV an atom lower. On the same structure its stress is about 58.9 GPa, against 61.1 without spin."]}, "run_times": ["r²SCAN relaxation of the crystal, in VASP (5 atoms): 111 s on 16 vCPUs (AMD EPYC).", "r²SCAN relaxations along the path, in VASP (5 atoms): 995 s on 16 vCPUs (AMD EPYC).", "r²SCAN single point at the peak, and a trial of moments, in VASP (5 atoms): 189 s on 16 vCPUs (AMD EPYC).", "HSE06 single point at the peak, in VASP (5 atoms): 287 s on 32 vCPUs (AMD EPYC).", "r²SCAN single point at the peak, in VASP (5 atoms): 66 s on 16 vCPUs (AMD EPYC).", "r²SCAN phonons and stiffness of the unstrained crystal, in VASP (20 atoms): 211 s on 32 vCPUs (AMD EPYC).", "PBEsol relaxation of the crystal, in VASP (5 atoms): 20 s on 16 vCPUs (AMD EPYC).", "PBEsol relaxations along the path, in VASP (5 atoms): 321 s on 16 vCPUs (AMD EPYC).", "RPBE relaxation of the crystal, in VASP (5 atoms): 35 s on 16 vCPUs (AMD EPYC).", "RPBE relaxations along the path, in VASP (5 atoms): 388 s on 16 vCPUs (AMD EPYC)."]}